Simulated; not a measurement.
{"material": "amorphous Si₇₄Al₂₁Ti₅ oxynitride with 17% N", "family": "silicate, aluminate and oxynitride glasses", "design": {"Al": 21, "Mg": 0, "Sr": 0, "La": 0, "Y": 0, "Sc": 0, "Ta": 0, "Ti": 5, "nitrogen": 17}, "nominal_atomic_percent": {"Si": 26.94, "Al": 7.65, "Ti": 1.82, "O": 52.78, "N": 10.81}, "method": "One small cell of this glass, which a learned potential quenched from the melt. r²SCAN in the DFT code relaxed the atoms without spin, in a cell whose volume the potential had set, and HSE06 was run on the result. A gap lies between a cell's highest filled and lowest empty levels at Γ, so tail and defect states count. The formation energy is from the elements' crystals and O₂ and N₂ molecules, with no correction. The quench is many orders of magnitude faster than any real melt's, and the glass has no hydrogen or pores, so a deposited film may be denser or lighter. This composition may crystallise, unmix or lose nitrogen when it is really melted.", "check_against_measurements": "None of these values has been checked against measurements.", "atoms_in_the_cell": {"Al": 6, "N": 8, "O": 41, "Si": 21, "Ti": 1}, "shows_crystalline_order": false, "formation_energy_ev_per_atom": -2.593, "r2scan_gap_ev": 4.342, "hse06_gap_ev": 5.423, "relaxation": {"converged": true, "steps": 7, "energy_change_ev": -0.127, "largest_force_left_ev_per_angstrom": 0.039}, "structure_from_the_learned_potential": {"cubic_cell_side_angstrom": 10.155, "positions_angstrom": {"Al": [[9.277, 9.715, 1.843], [8.069, 5.479, 7.078], [3.571, 5.303, 4.245], [6.051, 2.089, 5.684], [5.086, 5.474, 8.965], [10.124, 0.857, 6.39]], "N": [[9.788, 6.029, 9.995], [4.337, 3.779, 8.878], [9.117, 1.299, 7.969], [7.097, 2.602, 9.485], [4.051, 6.66, 7.961], [8.057, 8.663, 5.653], [5.065, 5.632, 5.289], [6.239, 4.908, 2.869]], "O": [[2.869, 3.529, 4.426], [5.543, 8.196, 6.422], [3.491, 5.718, 2.549], [4.869, 2.181, 3.135], [2.661, 1.016, 3.547], [7.971, 6.513, 1.82], [8.497, 0.576, 0.369], [7.137, 9.634, 8.12], [9.412, 3.253, 0.416], [9.036, 1.02, 5.032], [7.469, 2.405, 2.109], [0.339, 9.267, 6.517], [3.212, 7.279, 0.201], [0.245, 5.795, 2.678], [6.989, 2.876, 6.901], [0.454, 4.448, 5.041], [4.848, 1.148, 9.549], [5.508, 7.493, 2.109], [9.39, 8.778, 9.124], [1.443, 7.429, 8.436], [5.314, 3.25, 1.093], [2.512, 1.773, 8.616], [6.562, 0.361, 5.474], [4.338, 1.797, 5.645], [9.266, 6.894, 7.385], [7.802, 5.392, 5.378], [9.884, 8.15, 1.464], [1.407, 4.048, 9.253], [1.168, 1.997, 5.929], [2.673, 8.771, 2.592], [9.999, 7.104, 4.883], [8.946, 4.163, 8.127], [6.421, 5.876, 7.641], [3.251, 9.332, 8.723], [2.751, 0.554, 0.834], [6.533, 3.246, 4.46], [2.411, 4.0, 6.945], [8.001, 9.766, 3.032], [6.013, 5.786, 0.215], [2.194, 6.219, 4.694], [0.558, 0.402, 2.215]], "Si": [[9.566, 8.047, 6.08], [8.116, 2.263, 0.653], [9.536, 6.602, 1.523], [0.692, 5.893, 4.263], [2.713, 3.401, 8.439], [5.164, 6.621, 6.694], [8.029, 10.046, 4.586], [6.06, 3.187, 2.566], [1.627, 3.476, 5.632], [6.402, 6.163, 1.719], [8.544, 10.134, 8.883], [3.305, 0.621, 9.469], [2.126, 0.13, 2.288], [10.068, 7.319, 8.865], [10.013, 4.375, 9.539], [3.689, 2.039, 4.198], [3.018, 7.704, 8.794], [8.041, 2.634, 8.063], [6.49, 4.927, 4.568], [6.756, 9.215, 6.582], [5.359, 2.696, 9.751]], "Ti": [[3.683, 7.369, 1.937]]}}, "structure_relaxed_by_dft": {"cubic_cell_side_angstrom": 10.155, "positions_angstrom": {"Al": [[9.288, 9.7, 1.857], [8.046, 5.479, 7.097], [3.592, 5.313, 4.209], [6.054, 2.07, 5.656], [5.03, 5.534, 9.015], [10.155, 0.843, 6.373]], "N": [[9.754, 6.02, 10.016], [4.316, 3.816, 8.897], [9.117, 1.293, 7.948], [7.084, 2.579, 9.47], [4.024, 6.682, 7.929], [8.093, 8.661, 5.678], [5.074, 5.619, 5.287], [6.237, 4.914, 2.871]], "O": [[2.869, 3.528, 4.417], [5.558, 8.187, 6.417], [3.514, 5.727, 2.52], [4.851, 2.205, 3.11], [2.66, 0.992, 3.556], [7.965, 6.536, 1.87], [8.5, 0.57, 0.372], [7.117, 9.64, 8.126], [9.402, 3.241, 0.409], [9.074, 0.997, 5.012], [7.477, 2.399, 2.105], [0.373, 9.252, 6.521], [3.298, 7.261, 0.171], [0.256, 5.803, 2.674], [6.979, 2.849, 6.888], [0.458, 4.438, 5.03], [4.821, 1.177, 9.546], [5.502, 7.517, 2.15], [9.365, 8.781, 9.103], [1.434, 7.454, 8.512], [5.338, 3.273, 1.08], [2.486, 1.801, 8.642], [6.593, 0.341, 5.472], [4.346, 1.791, 5.628], [9.288, 6.876, 7.397], [7.802, 5.371, 5.403], [9.906, 8.145, 1.436], [1.38, 4.079, 9.228], [1.196, 1.995, 5.93], [2.626, 8.746, 2.588], [10.018, 7.11, 4.868], [8.917, 4.152, 8.126], [6.404, 5.885, 7.657], [3.23, 9.36, 8.711], [2.745, 0.536, 0.838], [6.553, 3.227, 4.435], [2.404, 4.01, 6.941], [8.011, 9.71, 3.045], [6.025, 5.821, 0.221], [2.213, 6.213, 4.684], [0.55, 0.405, 2.234]], "Si": [[9.597, 8.03, 6.085], [8.099, 2.259, 0.642], [9.524, 6.604, 1.544], [0.712, 5.884, 4.257], [2.705, 3.418, 8.436], [5.168, 6.611, 6.688], [8.057, 10.025, 4.593], [6.058, 3.201, 2.564], [1.634, 3.476, 5.624], [6.386, 6.199, 1.736], [8.525, 10.145, 8.877], [3.286, 0.64, 9.478], [2.122, 0.109, 2.291], [10.054, 7.318, 8.897], [9.993, 4.369, 9.543], [3.683, 2.032, 4.182], [3.026, 7.732, 8.798], [8.024, 2.61, 8.048], [6.494, 4.909, 4.57], [6.776, 9.193, 6.584], [5.336, 2.714, 9.75]], "Ti": [[3.68, 7.383, 1.931]]}}, "run_times": ["a learned potential's quench at 7 K/ps in LAMMPS, 4 melts to a run, 4 runs (398 to 401 atoms): 4,275 to 4,811 s each on 4 vCPUs (AMD EPYC).", "a learned potential's quench of 6 small cells in LAMMPS (77 atoms): 258 s on 4 vCPUs (AMD EPYC).", "r²SCAN relaxation, 6 runs (77 to 82 atoms): 24 to 71 s each on 16 vCPUs (AMD EPYC, Intel Xeon).", "r²SCAN single point, 6 runs (77 to 82 atoms): 5 to 9 s each on 16 vCPUs (AMD EPYC, Intel Xeon).", "HSE06 single point, 6 runs (77 to 82 atoms): 17 to 28 s each on 16 vCPUs (AMD EPYC, Intel Xeon)."]}